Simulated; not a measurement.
{"material": "P-3m1 Sb₂Te(0001) on Pnma Ca₃SiO(110)", "family": "metals on semiconductors and insulators", "design": {"substrate": "Ca3SiO", "film": "Sb2Te", "fit": 1}, "method": "One abrupt interface between two stoichiometric slabs in vacuum, at 0 K, with the film strained to the substrate. Indices are on the axes of each space group's standard setting. Each crystal was relaxed beforehand in r²SCAN+rVV10 in VASP. The learned potential PET-MAD ranked its faces and endings, and with D3 chose the arrangement, and but for magnetic metals and some other magnets set the film's thinning and inner displacements and each slab's far face, which DFT holds as they are. r²SCAN+rVV10 in our DFT code (PAW, 480 eV, dipole correction) relaxed up to 6 Å on each side of the interface, and the same atoms of each slab alone, for up to three pairs of endings. The values are those of the pair with the highest work of separation less the cost of its two cuts, which is the potential's less what the bare slabs gain in DFT. Band edges are those of the unstrained bulk crystals in HSE06, plus any spin–orbit shift from r²SCAN in VASP, lined up by the atoms' potentials in each slab's middle, and followed to the interface along any field there.", "check_against_measurements": {"summary": "The barriers were compared with published measurements on 249 pairs, whatever face was measured and with a pair's two barriers related by its measured gap, and were 0.45 eV off for electrons and 0.53 for holes (root mean square), with the largest misses on wide gaps. Their differences between two substrates under one metal beat predicting none, though for electrons only narrowly without the gaps of over 5 eV, but those between two metals on one substrate didn't: they were 0.44 eV off against 0.38, though 70% of those measured at 0.2 eV or more had the right sign. The works were compared with those of 62 pairs, mostly from liquid drops on ceramics or glass and then raised by 28% (the median by which the solid metals' calculated surface energies exceed their liquids' measured surface tensions), and were 0.76 J/m² too high on average, most of all on nitrides, SiC and diamond, and their differences were worse than predicting none (1.04 against 0.54 J/m²). The dipole is unchecked. Where two metals' barriers were calculated to differ by 0.65 eV or more, the measured difference was typically a third of that, so a ranking of metals is the calculation's, and may not hold in real contacts. The 25 electron barriers that were calculated at 0.6 eV or less, with 1.5 eV or more for holes, were 0.5 eV too low on average. About a fifth of the library was added after this comparison: most of its magnets, ordered alloys and semimetals, every crystal of over 24 atoms, and those with Pr, Nd or a noble gas. Eleven electron barriers with those metals, seven of them Cr's, were then 0.77 eV off, or 0.43 without Cr on BN, which was 2.2 eV too low. Three more were stopped unfinished.", "properties": {"electron barrier": {"bar": "missed, with an error in a change of substrate of 0.63 eV, against a bar of 0.40 and 1.31 for predicting no change", "least_change_taken_as_resolved": "0.65 eV"}, "hole barrier": {"bar": "missed, with an error in a change of substrate of 0.80 eV, against a bar of 0.40 and 1.71 for predicting no change", "least_change_taken_as_resolved": "0.8 eV"}}, "failed": {"a barrier's change between two metals on one substrate": "an error of 0.44 eV, against a bar of 0.40 and 0.38 for predicting no change", "work of separation": "an error in a change of 1.04 J/m², against a bar of 0.45 and 0.54 for predicting no change"}}, "known_limit": "Against measurements of liquid metals on crystals with a gap, this method's works of separation did worse than predicting no change. They are those of ideal, clean faces, and can be many times the measured ones, above all on diamond, SiC and nitrides.", "warnings": ["Nothing tests how far the two crystals would react in time, or whether this interface could be grown. Other faces, endings or oxygen contents can give very different values."], "caution": "Some of these results are doubtful; see the notes after them.", "substrate": {"formula": "Ca3SiO", "space_group": "Pnma", "lattice_lengths_A": [6.632, 9.374, 6.652], "face": "(110)", "cells_in_the_ending": 1, "outer_planes_before_relaxing": "Ca₃Si, O₂ at 1.4 Å, Ca₆Si₂ at 2.8 Å (the cut goes through a plane of Ca₆Si₂, and leaves it partly filled, with Ca₃Si)", "on_the_relaxed_bare_face": "each element's outermost atom lies at a depth of 0.0 Å for Ca, 0.1 Å for Si and 1.3 Å for O", "hse06_gap_eV": 0.55, "r2scan_rvv10_gap_without_spin_orbit_coupling_eV": 0.27, "spin_orbit_coupling_included": false, "bare_ionisation_energy_eV": 2.55, "bare_electron_affinity_eV": 2.0}, "film": {"formula": "Sb2Te", "space_group": "P-3m1", "lattice_lengths_A": [4.316, 4.316, 17.768], "face": "(0001)", "cells_in_the_ending": 1, "outer_planes_before_relaxing": "Te, Sb at 1.7 Å", "on_the_relaxed_bare_face": "each element's outermost atom lies at a depth of 0.0 Å for Te and 1.6 Å for Sb", "note": "The lattice lengths are the unstrained crystal's, and the bare levels the strained film's.", "bare_work_function_eV": 4.76}, "fit": "9 cells of Sb₂Te(0001) on 2 of Ca₃SiO(110), with [2-1-10] along [1-11], in 152.8 Å² and 261 atoms; the film is strained by +2.8% and +2.4% in the plane and −3.8% along its normal", "values": {"electron_barrier_eV": 0.92, "hole_barrier_eV": -0.37, "work_of_separation_J_per_m2": 1.19, "shortest_distance_across_A": 2.58, "interface_dipole_eV": 1.84}, "standard_errors": {"work_of_separation_J_per_m2": 0.01, "electron_barrier_eV": 0.37, "hole_barrier_eV": 0.37, "interface_dipole_eV": 0.37, "shortest_distance_across_A": 0.02}, "definitions": {"electron_barrier_eV": "The substrate's conduction edge less the Fermi level.", "hole_barrier_eV": "The Fermi level less the substrate's valence edge.", "work_of_separation_J_per_m2": "The energy to part the interface into two relaxed slabs, with the film still strained.", "shortest_distance_across_A": "The shortest distance between an atom of the substrate and one of the film.", "interface_dipole_eV": "How far joining raises the film's levels against the substrate's, from where a common vacuum level puts them.", "standard_errors": "Rough allowances for tied endings, a field in a slab, charge in r²SCAN's bands or a semimetal's gap on the k-mesh. They aren't statistical, and leave out the method's own error."}, "search": ["the learned potential PET-MAD, with D3's dispersion, relaxed 96 placings of 6 pairs of endings, and has a work of separation of 1.31 J/m² for this one", "Ca₃SiO ends, before relaxing and in one cell of its face, in Ca₃Si, O₂ at 1.4 Å, Ca₆Si₂ at 2.8 Å (the cut goes through a plane of Ca₆Si₂, and leaves it partly filled, with Ca₃Si)", "Sb₂Te ends, before relaxing and in one cell of its face, in Te, Sb at 1.7 Å"], "other_endings": ["in the same DFT with Ca₃SiO ending in Ca₃Si, O₂ at 1.4 Å, Ca₆Si₂ at 2.7 Å (the cut goes through a plane of Ca₆Si₂, and leaves it partly filled, with Ca₃Si), which ranks 0.02 J/m² behind: electron barrier 0.81 eV, hole barrier −0.26 eV, dipole +1.77 eV and work of separation 1.21 J/m², with a bare ionisation energy of 2.74 eV for Ca₃SiO and Te–Si nearest across (its joined cell's furthest atom, of Te, moved 2.20 Å; less sure, for charge in r²SCAN's own bands, a negative barrier, a rearranged joined cell, a rearranged bare slab and the start of a reaction or of mixing)", "in the same DFT with Sb₂Te ending in Sb, Sb at 1.5 Å, which ranks 0.31 J/m² behind: electron barrier 0.83 eV, hole barrier −0.27 eV, dipole +1.73 eV and work of separation 0.88 J/m², with a bare work function of 4.55 eV for Sb₂Te and Sb–Si nearest across (its joined cell's furthest atom, of Ca, moved 2.18 Å; less sure, for charge in r²SCAN's own bands, a negative barrier, a rearranged joined cell and the start of a reaction or of mixing)", "another pair of endings ties with the first, in this ranking or in the potential's alone, so its values could have come first"], "bonding": "shortest distance across 2.58 Å (Te–Si, the film's atom first); contacts within 1.17 times their covalent radii and 0.7 Å of both atoms' shortest: Te–Si 1.3 per nm² at 2.58 Å, Te–Ca 13.7 per nm² at 3.06–3.64 Å, Sb–Ca 2.0 per nm² at 3.33–3.62 Å", "structure": {"cell_A": [[6.652, 11.483, 0.0], [-6.652, 11.483, 0.0], [0.0, 0.0, 56.0]], "symbols": "Ca Ca Si Ca O O Ca Ca Si Ca Ca Si Ca Ca O O Ca Ca Si Ca Ca Si Ca Ca O O Ca Ca Si Ca Ca Si Ca Ca O O Ca Ca Si Ca Ca Si Ca Ca O O Ca Ca Si Ca Ca Si Ca Ca O O Ca Ca Si Ca Ca Si Ca Ca O O Ca Ca Si Ca Ca Si Ca Ca O O Ca Ca Si Ca Ca Si Ca Ca O O Ca Si Ca Ca Ca Ca Si Ca O O Ca Ca Si Ca Ca Si Ca Ca O O Ca Ca Si Ca Ca Si Ca Ca O O Ca Ca Si Ca Ca Si Ca Ca O O Ca Ca Si Ca Ca Si Ca Ca O O Ca Ca Si Ca Ca Si Ca Ca O O Ca Ca Si Ca Ca Si Ca Ca O O Ca Ca Si Ca Ca Si Ca Ca O O Ca Ca Si Ca Ca Si Ca Ca O O Ca Si Ca Ca Sb Sb Sb Sb Te Sb Te Sb Te Sb Sb Sb Sb Te Sb Te Sb Te Sb Sb Sb Sb Te Sb Te Sb Te Sb Sb Sb Sb Te Sb Te Sb Te Sb Sb Sb Sb Te Sb Te Sb Te Sb Sb Sb Sb Te Sb Te Sb Te Sb Sb Sb Sb Te Sb Te Sb Te Sb Sb Sb Sb Te Sb Te Sb Te Sb Sb Sb Sb Te Sb Te Sb Te", "substrate_atoms": 180, "positions_from_the_learned_potential_A": [[-1.25, 16.51, 7.7], [2.93, 7.65, 7.5], [-0.14, 19.13, 7.59], [5.4, 10.34, 7.52], [-0.02, 11.4, 8.89], [-3.2, 17.3, 8.76], [-4.95, 12.5, 9.65], [-1.86, 18.57, 10.16], [-0.1, 3.7, 10.19], [0.45, 9.51, 10.01], [-3.14, 15.47, 10.21], [3.44, 9.74, 10.05], [1.38, 6.29, 9.91], [-1.48, 12.34, 10.27], [-3.35, 13.41, 11.33], [0.04, 7.64, 11.44], [1.58, 2.89, 12.6], [-1.46, 20.34, 12.77], [-3.33, 17.19, 12.77], [3.07, 11.46, 12.67], [-0.22, 17.22, 12.75], [-6.62, 11.51, 12.86], [1.83, 8.36, 12.74], [-1.71, 14.24, 12.87], [-0.0, 3.82, 14.09], [3.33, 9.56, 14.09], [1.71, 4.88, 15.32], [4.95, 10.67, 15.39], [0.0, 7.64, 15.43], [0.22, 1.9, 15.45], [3.54, 7.65, 15.45], [-3.32, 13.4, 15.46], [1.62, 10.37, 15.5], [-1.62, 16.16, 15.57], [-3.33, 17.22, 16.8], [-0.0, 11.48, 16.8], [1.62, 6.79, 18.03], [-1.62, 12.59, 18.1], [3.32, 9.55, 18.14], [-3.54, 15.3, 18.15], [-0.22, 21.05, 18.16], [-0.0, 15.31, 18.17], [-4.95, 12.28, 18.21], [-1.71, 18.07, 18.28], [-0.0, 7.65, 19.51], [-3.33, 13.39, 19.51], [1.71, 8.71, 20.74], [-1.71, 14.5, 20.81], [0.0, 11.47, 20.85], [0.22, 5.73, 20.86], [3.54, 11.48, 20.86], [-3.32, 17.23, 20.88], [-5.03, 14.2, 20.91], [-1.62, 19.99, 20.99], [3.33, 9.56, 22.22], [0.0, 3.82, 22.22], [1.62, 10.62, 23.44], [-1.62, 16.42, 23.52], [-3.33, 13.38, 23.56], [3.11, 7.65, 23.57], [-0.22, 13.39, 23.57], [-0.0, 19.14, 23.58], [1.71, 4.63, 23.62], [4.95, 10.42, 23.69], [-0.0, 11.48, 24.92], [-3.33, 17.22, 24.92], [-4.83, 12.44, 26.1], [-1.85, 18.38, 26.39], [0.03, 3.79, 26.08], [0.2, 9.56, 26.28], [-3.04, 15.32, 26.36], [3.32, 9.57, 26.18], [1.47, 6.43, 26.3], [-1.52, 12.39, 26.47], [-3.28, 13.37, 27.64], [-0.04, 7.63, 27.56], [1.45, 2.84, 28.65], [-1.37, 20.41, 29.26], [-3.37, 17.12, 28.91], [3.3, 11.37, 28.82], [-0.2, 17.2, 29.14], [0.16, 11.49, 28.81], [1.85, 8.31, 28.84], [-1.69, 14.19, 29.42], [0.2, 3.66, 30.26], [3.23, 9.52, 30.23], [1.73, 4.67, 31.49], [0.27, 7.38, 31.19], [3.58, 7.73, 31.66], [1.36, 10.44, 31.44], [-1.25, 5.03, 7.7], [-3.72, 7.65, 7.5], [-0.14, 7.64, 7.59], [-1.25, 10.34, 7.52], [-0.02, 22.89, 8.89], [-3.2, 5.81, 8.76], [1.7, 12.5, 9.65], [-1.86, 7.08, 10.16], [-0.1, 15.19, 10.19], [0.45, 20.99, 10.01], [3.51, 15.47, 10.21], [-3.21, 9.74, 10.05], [1.38, 17.77, 9.91], [5.17, 12.34, 10.27], [3.3, 13.41, 11.33], [0.04, 19.12, 11.44], [1.58, 14.37, 12.6], [-1.46, 8.86, 12.77], [3.32, 17.19, 12.77], [-3.58, 11.46, 12.67], [-0.22, 5.73, 12.75], [0.03, 11.51, 12.86], [-4.82, 8.36, 12.74], [4.95, 14.24, 12.87], [-0.0, 15.3, 14.09], [-3.33, 9.56, 14.09], [1.71, 16.36, 15.32], [-1.71, 10.67, 15.39], [0.0, 19.12, 15.43], [0.22, 13.39, 15.45], [-3.11, 7.65, 15.45], [3.33, 13.4, 15.46], [-5.03, 10.37, 15.5], [-1.62, 4.68, 15.57], [3.33, 17.22, 16.8], [-0.0, 22.96, 16.8], [1.62, 18.28, 18.03], [5.03, 12.59, 18.1], [-3.33, 9.55, 18.14], [3.11, 15.3, 18.15], [-0.22, 9.56, 18.16], [-0.0, 3.83, 18.17], [1.71, 12.28, 18.21], [-1.71, 6.59, 18.28], [-0.0, 19.13, 19.51], [3.33, 13.39, 19.51], [-4.95, 8.71, 20.74], [-1.71, 3.02, 20.81], [0.0, 22.95, 20.85], [0.22, 17.22, 20.86], [-3.11, 11.48, 20.86], [-3.32, 5.75, 20.88], [1.62, 14.2, 20.91], [-1.62, 8.51, 20.99], [-3.33, 9.56, 22.22], [-0.0, 15.31, 22.22], [-5.03, 10.62, 23.44], [-1.62, 4.93, 23.52], [3.32, 13.38, 23.56], [-3.54, 7.65, 23.57], [-0.22, 1.91, 23.57], [-0.0, 7.66, 23.58], [1.71, 16.11, 23.62], [-1.71, 10.42, 23.69], [-0.0, 22.96, 24.92], [3.33, 17.22, 24.92], [1.74, 12.53, 26.15], [-1.85, 6.94, 26.31], [0.0, 15.28, 26.16], [0.12, 21.06, 26.3], [3.59, 15.32, 26.43], [-3.34, 9.63, 26.16], [1.47, 17.96, 26.28], [5.16, 12.54, 26.52], [3.28, 13.33, 27.58], [-0.07, 19.15, 27.64], [1.69, 14.43, 28.99], [-1.45, 8.84, 29.15], [3.14, 17.23, 28.71], [-3.49, 11.41, 28.96], [-0.55, 5.37, 29.01], [-6.55, 11.44, 28.78], [-4.82, 8.43, 28.87], [-0.31, 1.77, 31.2], [0.02, 15.27, 30.22], [-3.36, 9.52, 30.07], [0.11, 15.68, 32.34], [0.39, 18.89, 31.55], [-3.1, 6.6, 31.49], [-4.42, 10.01, 31.91], [-2.24, 6.42, 48.5], [-0.02, 7.69, 47.04], [-0.03, 5.13, 44.77], [-2.24, 6.4, 43.31], [-0.02, 7.68, 40.89], [-0.03, 5.13, 39.26], [-2.21, 6.27, 37.48], [-0.93, 8.11, 35.43], [-0.14, 5.14, 33.95], [-0.02, 10.25, 48.5], [2.2, 11.52, 47.04], [2.19, 8.96, 44.77], [-0.02, 10.23, 43.31], [2.2, 11.51, 40.89], [2.19, 8.95, 39.26], [-0.03, 10.31, 37.31], [2.06, 11.55, 35.43], [2.11, 8.92, 34.16], [2.2, 14.07, 48.5], [-2.24, 3.87, 47.04], [4.41, 12.78, 44.77], [2.19, 14.06, 43.31], [4.41, 15.34, 40.89], [4.41, 12.78, 39.26], [2.11, 14.1, 37.36], [4.42, 15.27, 35.45], [4.44, 12.83, 33.71], [-0.02, 2.59, 48.5], [2.2, 3.87, 47.04], [-4.46, 12.78, 44.77], [-0.02, 2.57, 43.31], [2.2, 3.85, 40.89], [-4.46, 12.78, 39.26], [0.04, 2.46, 37.35], [2.09, 4.02, 35.56], [-3.74, 13.15, 31.67], [2.2, 6.42, 48.5], [4.42, 7.69, 47.04], [-2.24, 16.61, 44.77], [2.19, 6.4, 43.31], [4.41, 7.68, 40.89], [-2.24, 16.61, 39.26], [2.22, 6.39, 37.33], [4.45, 7.86, 35.5], [-2.55, 16.8, 33.7], [4.41, 10.25, 48.5], [-0.02, 0.04, 47.04], [-0.03, 20.44, 44.77], [4.41, 10.23, 43.31], [6.63, 11.51, 40.89], [-0.03, 20.44, 39.26], [4.38, 10.2, 37.43], [-6.5, 11.6, 35.37], [-0.65, 20.69, 33.06], [-4.46, 10.25, 48.5], [-2.24, 11.52, 47.04], [-2.24, 8.96, 44.77], [-4.46, 10.23, 43.31], [-2.24, 11.51, 40.89], [-2.24, 8.95, 39.26], [-4.45, 10.3, 37.31], [-3.61, 11.89, 34.76], [-1.23, 8.94, 32.57], [-2.24, 14.07, 48.5], [-0.02, 15.35, 47.04], [-0.03, 12.78, 44.77], [-2.24, 14.06, 43.31], [-0.02, 15.34, 40.89], [-0.03, 12.78, 39.26], [-2.2, 14.1, 37.35], [-0.03, 15.36, 35.8], [0.13, 12.65, 33.61], [-0.02, 17.9, 48.5], [-4.45, 7.69, 47.04], [2.19, 16.61, 44.77], [-0.02, 17.88, 43.31], [2.2, 19.16, 40.89], [2.19, 16.61, 39.26], [0.0, 17.84, 37.38], [-3.69, 8.81, 34.91], [2.45, 16.83, 34.06]], "relaxed_positions_A": [[-1.25, 16.51, 7.7], [2.93, 7.65, 7.5], [-0.14, 19.13, 7.59], [5.4, 10.34, 7.52], [-0.02, 11.4, 8.89], [-3.2, 17.3, 8.76], [-4.95, 12.5, 9.65], [-1.86, 18.57, 10.16], [-0.1, 3.7, 10.19], [0.45, 9.51, 10.01], [-3.14, 15.47, 10.21], [3.44, 9.74, 10.05], [1.38, 6.29, 9.91], [-1.48, 12.34, 10.27], [-3.35, 13.41, 11.33], [0.04, 7.64, 11.44], [1.58, 2.89, 12.6], [-1.46, 20.34, 12.77], [-3.33, 17.19, 12.77], [3.07, 11.46, 12.67], [-0.22, 17.22, 12.75], [-6.62, 11.51, 12.86], [1.83, 8.36, 12.74], [-1.71, 14.24, 12.87], [0.0, 3.82, 14.09], [3.33, 9.56, 14.09], [1.71, 4.88, 15.32], [4.95, 10.67, 15.39], [0.0, 7.64, 15.43], [0.22, 1.9, 15.45], [3.54, 7.65, 15.45], [-3.32, 13.4, 15.46], [1.62, 10.37, 15.5], [-1.62, 16.16, 15.57], [-3.33, 17.22, 16.8], [0.0, 11.48, 16.8], [1.62, 6.79, 18.03], [-1.62, 12.59, 18.1], [3.32, 9.55, 18.14], [-3.54, 15.3, 18.15], [-0.22, 21.05, 18.16], [-0.0, 15.31, 18.17], [-4.95, 12.28, 18.21], [-1.71, 18.07, 18.28], [0.0, 7.65, 19.51], [-3.33, 13.39, 19.51], [1.71, 8.71, 20.74], [-1.71, 14.5, 20.81], [0.0, 11.47, 20.85], [0.22, 5.73, 20.86], [3.54, 11.48, 20.86], [-3.32, 17.23, 20.88], [-5.03, 14.2, 20.91], [-1.62, 19.99, 20.99], [3.33, 9.56, 22.22], [0.0, 3.82, 22.22], [1.62, 10.62, 23.44], [-1.62, 16.42, 23.52], [-3.33, 13.38, 23.56], [3.11, 7.65, 23.57], [-0.22, 13.39, 23.57], [-0.0, 19.14, 23.58], [1.71, 4.63, 23.62], [4.95, 10.42, 23.69], [0.0, 11.48, 24.92], [-3.33, 17.22, 24.92], [-4.85, 12.42, 26.12], [-1.83, 18.35, 26.38], [0.04, 3.79, 26.09], [0.17, 9.55, 26.27], [-3.08, 15.3, 26.34], [3.33, 9.57, 26.21], [1.49, 6.44, 26.3], [-1.54, 12.39, 26.44], [-3.27, 13.36, 27.66], [-0.04, 7.62, 27.57], [1.47, 2.84, 28.66], [-1.41, 20.38, 29.25], [-3.36, 17.14, 28.94], [3.32, 11.37, 28.83], [-0.17, 17.18, 29.11], [0.17, 11.47, 28.8], [1.83, 8.34, 28.85], [-1.65, 14.19, 29.37], [0.25, 3.66, 30.29], [3.2, 9.51, 30.24], [1.79, 4.65, 31.49], [0.23, 7.37, 31.25], [3.53, 7.72, 31.66], [1.33, 10.47, 31.46], [-1.25, 5.03, 7.7], [-3.72, 7.65, 7.5], [-0.14, 7.64, 7.59], [-1.25, 10.34, 7.52], [-0.02, 22.89, 8.89], [-3.2, 5.81, 8.76], [1.7, 12.5, 9.65], [-1.86, 7.08, 10.16], [-0.1, 15.19, 10.19], [0.45, 20.99, 10.01], [3.51, 15.47, 10.21], [-3.21, 9.74, 10.05], [1.38, 17.77, 9.91], [5.17, 12.34, 10.27], [3.3, 13.41, 11.33], [0.04, 19.12, 11.44], [1.58, 14.37, 12.6], [-1.46, 8.86, 12.77], [3.32, 17.19, 12.77], [-3.58, 11.46, 12.67], [-0.22, 5.73, 12.75], [0.03, 11.51, 12.86], [-4.82, 8.36, 12.74], [4.95, 14.24, 12.87], [0.0, 15.3, 14.09], [-3.33, 9.56, 14.09], [1.71, 16.36, 15.32], [-1.71, 10.67, 15.39], [0.0, 19.12, 15.43], [0.22, 13.39, 15.45], [-3.11, 7.65, 15.45], [3.33, 13.4, 15.46], [-5.03, 10.37, 15.5], [-1.62, 4.68, 15.57], [3.33, 17.22, 16.8], [0.0, 22.96, 16.8], [1.62, 18.28, 18.03], [5.03, 12.59, 18.1], [-3.33, 9.55, 18.14], [3.11, 15.3, 18.15], [-0.22, 9.56, 18.16], [-0.0, 3.83, 18.17], [1.71, 12.28, 18.21], [-1.71, 6.59, 18.28], [0.0, 19.13, 19.51], [3.33, 13.39, 19.51], [-4.95, 8.71, 20.74], [-1.71, 3.02, 20.81], [0.0, 22.95, 20.85], [0.22, 17.22, 20.86], [-3.11, 11.48, 20.86], [-3.32, 5.75, 20.88], [1.62, 14.2, 20.91], [-1.62, 8.51, 20.99], [-3.33, 9.56, 22.22], [0.0, 15.31, 22.22], [-5.03, 10.62, 23.44], [-1.62, 4.93, 23.52], [3.32, 13.38, 23.56], [-3.54, 7.65, 23.57], [-0.22, 1.91, 23.57], [-0.0, 7.66, 23.58], [1.71, 16.11, 23.62], [-1.71, 10.42, 23.69], [0.0, 22.96, 24.92], [3.33, 17.22, 24.92], [1.73, 12.52, 26.17], [-1.81, 6.89, 26.29], [0.0, 15.28, 26.2], [0.08, 21.06, 26.29], [3.55, 15.31, 26.41], [-3.34, 9.61, 26.18], [1.5, 18.0, 26.27], [5.14, 12.54, 26.51], [3.26, 13.33, 27.59], [-0.07, 19.15, 27.65], [1.74, 14.44, 29.02], [-1.48, 8.76, 29.12], [3.17, 17.27, 28.71], [-3.44, 11.38, 28.97], [-0.54, 5.34, 29.04], [-6.53, 11.42, 28.81], [-4.85, 8.46, 28.86], [-0.28, 1.77, 31.2], [0.04, 15.27, 30.22], [-3.36, 9.47, 30.09], [0.1, 15.7, 32.33], [0.41, 18.92, 31.55], [-3.14, 6.68, 31.47], [-4.47, 10.02, 31.86], [-2.23, 6.45, 48.57], [-0.01, 7.73, 47.1], [-0.02, 5.16, 44.84], [-2.24, 6.43, 43.38], [-0.02, 7.71, 40.96], [-0.02, 5.16, 39.33], [-2.23, 6.3, 37.53], [-0.97, 8.18, 35.47], [-0.09, 5.21, 33.93], [-0.02, 10.28, 48.57], [2.2, 11.55, 47.1], [2.2, 8.99, 44.84], [-0.02, 10.26, 43.38], [2.2, 11.54, 40.96], [2.2, 8.99, 39.33], [-0.1, 10.38, 37.33], [2.03, 11.58, 35.46], [2.1, 8.94, 34.2], [2.2, 14.11, 48.57], [-2.23, 3.9, 47.1], [4.41, 12.82, 44.84], [2.2, 14.09, 43.38], [4.42, 15.37, 40.96], [4.41, 12.81, 39.33], [2.16, 14.12, 37.4], [4.43, 15.33, 35.41], [4.51, 12.84, 33.76], [-0.02, 2.62, 48.57], [2.2, 3.9, 47.1], [-4.46, 12.82, 44.84], [-0.02, 2.61, 43.38], [2.2, 3.89, 40.96], [-4.45, 12.81, 39.33], [0.05, 2.46, 37.36], [2.07, 4.13, 35.61], [-3.71, 13.12, 31.75], [2.2, 6.45, 48.57], [4.42, 7.73, 47.1], [-2.24, 16.64, 44.84], [2.2, 6.43, 43.38], [4.42, 7.71, 40.96], [-2.24, 16.64, 39.33], [2.19, 6.43, 37.4], [4.46, 7.9, 35.5], [-2.53, 16.82, 33.76], [4.42, 10.28, 48.57], [-0.01, 0.07, 47.1], [-0.02, 20.47, 44.84], [4.42, 10.26, 43.38], [6.64, 11.54, 40.96], [-0.02, 20.47, 39.33], [4.39, 10.22, 37.48], [-6.56, 11.6, 35.41], [-0.72, 20.68, 33.06], [-4.45, 10.28, 48.57], [-2.23, 11.55, 47.1], [-2.24, 8.99, 44.84], [-4.45, 10.26, 43.38], [-2.23, 11.54, 40.96], [-2.24, 8.99, 39.33], [-4.42, 10.34, 37.36], [-3.66, 11.9, 34.78], [-1.25, 8.98, 32.62], [-2.23, 14.11, 48.57], [-0.01, 15.38, 47.1], [-0.02, 12.82, 44.84], [-2.24, 14.09, 43.38], [-0.02, 15.37, 40.96], [-0.02, 12.81, 39.33], [-2.17, 14.14, 37.43], [-0.01, 15.4, 35.93], [0.19, 12.69, 33.6], [-0.02, 17.93, 48.57], [-4.45, 7.73, 47.1], [2.2, 16.64, 44.84], [-0.02, 17.92, 43.38], [2.2, 19.2, 40.96], [2.2, 16.64, 39.33], [0.03, 17.9, 37.4], [-3.75, 8.86, 34.9], [2.44, 16.84, 34.01]], "largest_force_eV_per_A": 0.038}, "notes_on_the_results": {"warnings": ["Ca₃SiO's bare levels, and so the dipole, are those of its partly filled plane, and may be far from a real surface's. So may the line-up, where the crystals hardly bond.", "The Fermi level has reached r²SCAN's own valence band, whose carriers hold it back, so the barriers are less sure. The edges are read just behind the relaxed atoms.", "A negative barrier's size isn't reliable, since the edges were corrected after the charge had settled, and the k-mesh misses the band's extremum. It means that there is little or no barrier, and that the other is about the gap.", "Sb₂Te has few states at its Fermi level, which its faces, strain or doping can therefore move, and it's calculated without spin–orbit coupling. On this k-mesh its slab shows a gap of 0.28 eV, within which that level is unsure, and the standard errors allow half of it.", "The joined cell has rearranged, moving an atom of Ca in Ca₃SiO by 2.7 Å and an atom of Te in Sb₂Te by 2.3 Å, and another search could end elsewhere.", "The crystals have begun to react or mix, and the values include that. These atoms have lost at least half of their shortest bonds to their own crystal, and are bonded to the other: 2 Ca of Ca₃SiO (from O to Te), 1 Te of Sb₂Te (from Sb to Ca) and 2 Sb of Sb₂Te (from Te to Ca)."]}, "run_times": ["structure search with the learned potential PET-MAD and D3 (261 atoms): 1,101 s on 16 vCPUs (AMD EPYC).", "r²SCAN+rVV10 potentials and edges of a bulk crystal in our DFT code (20 atoms): 6 s on 16 vCPUs (AMD EPYC).", "HSE06 band edges of a bulk crystal in our DFT code (20 atoms): 9 s on 60 vCPUs (AMD EPYC).", "r²SCAN+rVV10 relaxation of a slab in our DFT code, 7 runs (81 to 261 atoms): 76 to 2,569 s each on 16 vCPUs (AMD EPYC).", "r²SCAN+rVV10 single point of a slab in our DFT code, 7 runs (81 to 261 atoms): 26 to 876 s each on 16 vCPUs (AMD EPYC, Intel Xeon)."]}